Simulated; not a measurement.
{"formula": "SrMgIr2Si", "space_group": "P4/nmm", "property": "Bader charges", "method": {"name": "r²SCAN, with Bader's analysis of the density", "program": "our DFT code", "known_error": "In our tests on over 100 crystals, our DFT code's and VASP's mean charges of an element differed by 0.01 e in the median, and by about 0.3 e at most, in perchlorates, where our DFT code's match a calculation with all the electrons."}, "notes": ["Sites are numbered by element in the order of the structure's list, and are given only where an element's atoms differ by 0.05 e or more.", "A Bader charge is not an oxidation state: in a salt it's usually smaller, and in an alloy it also counts how the atoms share the space.", "Our own script averages the atoms' charges, and gives any maximum of the density on a bond between two like atoms of a non-metal or metalloid to those atoms.", "Electrons between the atoms, as in an electride, count as an atom's unless the density has a maximum there.", "The values leave out spin–orbit coupling."], "structure": {"origin_choice": 2, "cell": {"a": 4.197, "c": 10.661}, "sites": [["Sr", "2c", 0.25, 0.25, 0.2554], ["Mg", "2a", 0.75, 0.25, 0], ["Ir", "2b", 0.75, 0.25, 0.5], ["Ir", "2c", 0.25, 0.25, 0.8372], ["Si", "2c", 0.25, 0.25, 0.6133]], "relaxed_in": "r²SCAN", "starting_structure": "a guess, made by putting other elements into another crystal's structure, and relaxing or resizing it with learned potentials"}, "values": {"mean_charges_e": {"Sr": 1.37, "Mg": 1.49, "Ir": -2.02, "Si": 1.17}, "charges_of_unlike_sites_e": {"Ir1": -1.42, "Ir2": -2.61}, "mean_basin_volumes_Å3": {"Sr": 16.8, "Mg": 6.5, "Ir": 29.9, "Si": 10.8}}, "ground_state": {"method": "r²SCAN", "program": "our DFT code", "energy_above_hull_meV_per_atom": 0, "magnetic_order": "none"}, "run_times": {"this_property": ["Our DFT code, r²SCAN single point with Bader charges (10 atoms, 486 k-points): 39 s on 4 vCPUs (AMD EPYC)."]}}